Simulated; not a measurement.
{"series": "Clusters of 3 atoms on bare Ge(100), with buckled dimers (p(2×2))", "what_changes": "the metal", "about": "These values are gathered from the members' own records, and the series may have further members that aren't given here. A pair of members is compared in the methods that have both. The methods disagree on it if two put it in opposite orders, each by more than any stated margin, and it's otherwise too close to tell if one is within that margin. Signs are counted likewise. A percentage is null where the mean size is within the margin. Agreement between methods doesn't show that they're right.", "quantities": [{"quantity": "heaped less flat, for the whole cluster (positive if flat is lower), in eV", "methods_and_checks": ["Slab DFT in our DFT code, on the lowest flat and heaped clusters that a search with learned potentials and DFT found. Each semilocal method relaxed those, and any hybrid's or VASP's values are single points. A positive binding is a gain. One that breaks or much stretches a bond of the slab counts as reacted, and is used only where no other was found, or where most clusters react. A cluster is heaped if an atom sits on top of others, or stands over 1.2 Å above one and clearly further from the slab, so an upright one counts. Any other is called flat, and can be tilted, puckered or even three-dimensional. Either may be a saddle. This method missed our own marks against measurements. In r²SCAN+rVV10, dimers' binding on metals had a median error of 47% (0.09 eV; always guessing the measured median gives 34%), too strong in 6 of 14, with the right sign in 10 of 11 changes over 0.1 eV. Lone atoms' binding, nearly all on metals, had a median error of 26% (0.53 eV; always guessing the measured median gives 15%), too strong in 21 of 26, with the right sign in 48 of 62 changes over 0.1 eV. Whether the flat cluster of six is the lower gave the observed wetting in 50 of 59 pairs, and wrongly said 'wets' in 9 and 'does not wet' in 0, while guessing that metals alone are wetted gets 50. No nitride, silica or passivated face was among these. The search can miss a form's lowest cluster, and the slab, its mesh or a sheet's cell can be too small. A search of twice the effort from another seed, on 25 random pairs whose surface mostly stays intact, ended over 0.1 eV lower for 8 of 129 structures and as much higher for 1 (by at most 1.2 eV, or 11% of that one's binding against free atoms). It found 6 forms that the first hadn't, and missed 3. With a denser mesh (and a metal one layer thicker) or a wider sheet, the binding per atom of 12 clusters of four against free atoms moved by at most 0.09 eV (2%). Heaped less flat moved by at most 0.11 eV (10% of its mean size), but for one case whose new search missed the lowest heap, by 2.0 eV."], "members": [{"member": "Ag", "note": "Its heaped form reaches 1.2 Å deeper than the flat one, into the surface or a hollow of it, and so isn't a mound on top. In PBEsol and rev-vdW-DF2 its lone adatom is another, from a wider search. Its own record lists doubts.", "r²SCAN+rVV10": 0.76, "PBEsol": 0.7, "rev-vdW-DF2": 0.81}, {"member": "Al", "note": "Its own record lists doubts.", "r²SCAN+rVV10": 1.85, "PBEsol": 1.64, "rev-vdW-DF2": 1.41}, {"member": "Au", "note": "Its heaped form reaches 1.3 Å deeper than the flat one, into the surface or a hollow of it, and so isn't a mound on top. A reacted structure lies 0.3 eV lower in r²SCAN+rVV10. In PBEsol and rev-vdW-DF2 its lone adatom is another, from a wider search. Its own record lists doubts.", "r²SCAN+rVV10": 0.71, "PBEsol": 0.65}, {"member": "Bi", "note": "In rev-vdW-DF2 its lone adatom is another, from a wider search. Its own record lists doubts.", "r²SCAN+rVV10": 0.52, "PBEsol": 0.58, "rev-vdW-DF2": 0.59}, {"member": "Cu", "note": "Its heaped form reaches 2.4 Å deeper than the flat one, into the surface or a hollow of it, and so isn't a mound on top. In rev-vdW-DF2 its lone adatom is another, from a wider search. Its own record lists doubts.", "r²SCAN+rVV10": -0.2, "PBEsol": -0.59, "rev-vdW-DF2": -0.37}, {"member": "In", "note": "In rev-vdW-DF2 its lone adatom is another, from a wider search. Its own record lists doubts.", "r²SCAN+rVV10": 1.44, "PBEsol": 1.17, "rev-vdW-DF2": 1.02}, {"member": "Nb", "note": "Its flat form's atoms differ in height by 1.8 Å, so that form isn't a level layer. Its own record lists doubts.", "r²SCAN+rVV10": 0.15, "PBEsol": 0.06, "rev-vdW-DF2": 0.0}, {"member": "Sb", "note": "Its own record lists doubts.", "r²SCAN+rVV10": 0.55, "PBEsol": 0.57, "rev-vdW-DF2": 0.46}, {"member": "Sn", "note": "Its flat form's atoms differ in height by 0.8 Å, so that form isn't a level layer. Its own record lists doubts.", "r²SCAN+rVV10": 1.8, "PBEsol": 1.68, "rev-vdW-DF2": 1.58}, {"member": "Zn", "note": "Its own record lists doubts.", "r²SCAN+rVV10": 0.79, "PBEsol": 0.72, "rev-vdW-DF2": 0.61}], "agreement": {"margin": 0.05, "all methods": {"on_each_member's_sign": {"agree": 9, "disagree": 0, "too_close_to_tell": 1}, "on_each_pair's_order": {"agree": 40, "disagree": 0, "too_close_to_tell": 5}}, "PBEsol against r²SCAN+rVV10": {"on_each_member's_sign": {"agree": 10, "disagree": 0}, "on_each_pair's_order": {"agree": 41, "disagree": 0, "too_close_to_tell": 4}, "mean_difference": -0.119, "mean_absolute_difference_as_percent_of_the_mean_size": 15.4, "mean_absolute_difference_in_changes_between_members_as_percent_of_their_mean_size": 19.9}, "rev-vdW-DF2 against r²SCAN+rVV10": {"on_each_member's_sign": {"agree": 8, "disagree": 0, "too_close_to_tell": 1}, "on_each_pair's_order": {"agree": 32, "disagree": 0, "too_close_to_tell": 4}, "mean_difference": -0.172, "mean_absolute_difference_as_percent_of_the_mean_size": 22.2, "mean_absolute_difference_in_changes_between_members_as_percent_of_their_mean_size": 24.6}}}, {"quantity": "binding per atom, against lone adatoms, in eV", "methods_and_checks": ["Slab DFT in our DFT code, on the lowest flat and heaped clusters that a search with learned potentials and DFT found. Each semilocal method relaxed those, and any hybrid's or VASP's values are single points. A positive binding is a gain. One that breaks or much stretches a bond of the slab counts as reacted, and is used only where no other was found, or where most clusters react. A cluster is heaped if an atom sits on top of others, or stands over 1.2 Å above one and clearly further from the slab, so an upright one counts. Any other is called flat, and can be tilted, puckered or even three-dimensional. Either may be a saddle. This method missed our own marks against measurements. In r²SCAN+rVV10, dimers' binding on metals had a median error of 47% (0.09 eV; always guessing the measured median gives 34%), too strong in 6 of 14, with the right sign in 10 of 11 changes over 0.1 eV. Lone atoms' binding, nearly all on metals, had a median error of 26% (0.53 eV; always guessing the measured median gives 15%), too strong in 21 of 26, with the right sign in 48 of 62 changes over 0.1 eV. Whether the flat cluster of six is the lower gave the observed wetting in 50 of 59 pairs, and wrongly said 'wets' in 9 and 'does not wet' in 0, while guessing that metals alone are wetted gets 50. No nitride, silica or passivated face was among these. The search can miss a form's lowest cluster, and the slab, its mesh or a sheet's cell can be too small. A search of twice the effort from another seed, on 25 random pairs whose surface mostly stays intact, ended over 0.1 eV lower for 8 of 129 structures and as much higher for 1 (by at most 1.2 eV, or 11% of that one's binding against free atoms). It found 6 forms that the first hadn't, and missed 3. With a denser mesh (and a metal one layer thicker) or a wider sheet, the binding per atom of 12 clusters of four against free atoms moved by at most 0.09 eV (2%). Heaped less flat moved by at most 0.11 eV (10% of its mean size), but for one case whose new search missed the lowest heap, by 2.0 eV."], "members": [{"member": "Ag", "note": "Its heaped form reaches 1.2 Å deeper than the flat one, into the surface or a hollow of it, and so isn't a mound on top. In PBEsol and rev-vdW-DF2 its lone adatom is another, from a wider search. Its own record lists doubts.", "r²SCAN+rVV10": 0.28, "PBEsol": 0.18, "rev-vdW-DF2": 0.18}, {"member": "Al", "note": "Its own record lists doubts.", "r²SCAN+rVV10": 0.58, "PBEsol": 0.55, "rev-vdW-DF2": 0.54}, {"member": "Au", "note": "Its heaped form reaches 1.3 Å deeper than the flat one, into the surface or a hollow of it, and so isn't a mound on top. A reacted structure lies 0.3 eV lower in r²SCAN+rVV10. In PBEsol and rev-vdW-DF2 its lone adatom is another, from a wider search. Its own record lists doubts.", "r²SCAN+rVV10": 0.16, "PBEsol": 0.08, "rev-vdW-DF2": 0.06}, {"member": "Bi", "note": "In rev-vdW-DF2 its lone adatom is another, from a wider search. Its own record lists doubts.", "r²SCAN+rVV10": 0.43, "PBEsol": 0.42, "rev-vdW-DF2": 0.31}, {"member": "Co", "note": "In r²SCAN+rVV10 the lone adatom has sunk into the surface, while 1 of the 3 atoms of the cluster that the energies use lies over 1.5 Å higher. So its bindings against lone adatoms include the cost of bringing those up, and don't say how atoms bind when they meet on top of the surface. In rev-vdW-DF2 its lone adatom is another, from a wider search. The surface reacts, and a lower structure may well have been missed.", "r²SCAN+rVV10": -0.2, "PBEsol": 0.04, "rev-vdW-DF2": 0.08}, {"member": "Cu", "note": "In r²SCAN+rVV10 the lone adatom has sunk into the surface, while 1 of the 3 atoms of the cluster that the energies use lies over 1.5 Å higher. So its bindings against lone adatoms include the cost of bringing those up, and don't say how atoms bind when they meet on top of the surface. Its heaped form reaches 2.4 Å deeper than the flat one, into the surface or a hollow of it, and so isn't a mound on top. In rev-vdW-DF2 its lone adatom is another, from a wider search. Its own record lists doubts.", "r²SCAN+rVV10": -0.11, "PBEsol": -0.18, "rev-vdW-DF2": -0.08}, {"member": "Fe", "note": "The cluster that the energies use lies wholly beneath the slab's top layer, so they say nothing of how the metal binds to this surface or wets it. The surface reacts, and a lower structure may well have been missed.", "r²SCAN+rVV10": -0.09, "PBEsol": -0.12, "rev-vdW-DF2": 0.19}, {"member": "In", "note": "In rev-vdW-DF2 its lone adatom is another, from a wider search. Its own record lists doubts.", "r²SCAN+rVV10": 0.35, "PBEsol": 0.23, "rev-vdW-DF2": 0.07}, {"member": "Ir", "note": "The cluster that the energies use lies wholly beneath the slab's top layer, so they say nothing of how the metal binds to this surface or wets it. In rev-vdW-DF2 a structure is from another search. The surface reacts, and a lower structure may well have been missed.", "r²SCAN+rVV10": 0.44, "PBEsol": 0.35, "rev-vdW-DF2": 0.36}, {"member": "Mg", "note": "Its flat form's atoms differ in height by 1.6 Å, so that form isn't a level layer. Its own record lists doubts.", "r²SCAN+rVV10": 0.08, "PBEsol": 0.07, "rev-vdW-DF2": 0.04}, {"member": "Mn", "note": "In r²SCAN+rVV10 the lone adatom has sunk into the surface, while 1 of the 3 atoms of the cluster that the energies use lies over 1.5 Å higher. So its bindings against lone adatoms include the cost of bringing those up, and don't say how atoms bind when they meet on top of the surface. The surface reacts, and a lower structure may well have been missed.", "r²SCAN+rVV10": -0.09, "PBEsol": -0.39, "rev-vdW-DF2": -0.2}, {"member": "Nb", "note": "Its flat form's atoms differ in height by 1.8 Å, so that form isn't a level layer. Its own record lists doubts.", "r²SCAN+rVV10": 0.01, "PBEsol": 0.18, "rev-vdW-DF2": 0.27}, {"member": "Ni", "note": "The surface reacts, and a lower structure may well have been missed.", "r²SCAN+rVV10": -0.39, "PBEsol": -0.31, "rev-vdW-DF2": -0.21}, {"member": "Pd", "note": "The cluster that the energies use lies wholly beneath the slab's top layer, so they say nothing of how the metal binds to this surface or wets it. The surface reacts, and a lower structure may well have been missed.", "r²SCAN+rVV10": -0.08, "PBEsol": -0.1, "rev-vdW-DF2": -0.02}, {"member": "Pt", "note": "The surface reacts, and a lower structure may well have been missed.", "r²SCAN+rVV10": 0.07, "PBEsol": 0.09, "rev-vdW-DF2": -0.02}, {"member": "Re", "note": "The cluster that the energies use lies wholly beneath the slab's top layer, so they say nothing of how the metal binds to this surface or wets it. The surface reacts, and a lower structure may well have been missed.", "r²SCAN+rVV10": 0.36, "PBEsol": 0.12, "rev-vdW-DF2": 0.31}, {"member": "Rh", "note": "The cluster that the energies use lies wholly beneath the slab's top layer, so they say nothing of how the metal binds to this surface or wets it. The surface reacts, and a lower structure may well have been missed.", "r²SCAN+rVV10": -0.29, "PBEsol": -0.46, "rev-vdW-DF2": -0.17}, {"member": "Ru", "note": "The cluster that the energies use lies wholly beneath the slab's top layer, so they say nothing of how the metal binds to this surface or wets it. The surface reacts, and a lower structure may well have been missed.", "r²SCAN+rVV10": -0.16, "PBEsol": -0.2, "rev-vdW-DF2": -0.04}, {"member": "Sb", "note": "Its own record lists doubts.", "r²SCAN+rVV10": 0.4, "PBEsol": 0.39, "rev-vdW-DF2": 0.23}, {"member": "Sn", "note": "Its flat form's atoms differ in height by 0.8 Å, so that form isn't a level layer. Its own record lists doubts.", "rev-vdW-DF2": 0.31}, {"member": "Ta", "note": "The cluster that the energies use lies wholly beneath the slab's top layer, so they say nothing of how the metal binds to this surface or wets it. The surface reacts, and a lower structure may well have been missed.", "r²SCAN+rVV10": 0.14, "PBEsol": 0.1, "rev-vdW-DF2": 0.12}, {"member": "Ti", "note": "In r²SCAN+rVV10 the lone adatom has sunk into the surface, while 2 of the 3 atoms of the cluster that the energies use lie over 1.5 Å higher. So its bindings against lone adatoms include the cost of bringing those up, and don't say how atoms bind when they meet on top of the surface. The surface reacts, and a lower structure may well have been missed.", "r²SCAN+rVV10": -0.14, "PBEsol": -0.31, "rev-vdW-DF2": -0.26}, {"member": "W", "note": "The cluster that the energies use lies wholly beneath the slab's top layer, so they say nothing of how the metal binds to this surface or wets it. In PBEsol a structure is from another search. The surface reacts, and a lower structure may well have been missed.", "r²SCAN+rVV10": 0.29, "PBEsol": 0.04, "rev-vdW-DF2": 0.21}, {"member": "Zn", "note": "Its own record lists doubts.", "r²SCAN+rVV10": 0.23, "PBEsol": 0.26, "rev-vdW-DF2": 0.11}]}, {"quantity": "energy per atom over the bulk metal, in eV", "methods_and_checks": ["Slab DFT in our DFT code, on the lowest flat and heaped clusters that a search with learned potentials and DFT found. Each semilocal method relaxed those, and any hybrid's or VASP's values are single points. A positive binding is a gain. One that breaks or much stretches a bond of the slab counts as reacted, and is used only where no other was found, or where most clusters react. A cluster is heaped if an atom sits on top of others, or stands over 1.2 Å above one and clearly further from the slab, so an upright one counts. Any other is called flat, and can be tilted, puckered or even three-dimensional. Either may be a saddle. This method missed our own marks against measurements. In r²SCAN+rVV10, dimers' binding on metals had a median error of 47% (0.09 eV; always guessing the measured median gives 34%), too strong in 6 of 14, with the right sign in 10 of 11 changes over 0.1 eV. Lone atoms' binding, nearly all on metals, had a median error of 26% (0.53 eV; always guessing the measured median gives 15%), too strong in 21 of 26, with the right sign in 48 of 62 changes over 0.1 eV. Whether the flat cluster of six is the lower gave the observed wetting in 50 of 59 pairs, and wrongly said 'wets' in 9 and 'does not wet' in 0, while guessing that metals alone are wetted gets 50. No nitride, silica or passivated face was among these. The search can miss a form's lowest cluster, and the slab, its mesh or a sheet's cell can be too small. A search of twice the effort from another seed, on 25 random pairs whose surface mostly stays intact, ended over 0.1 eV lower for 8 of 129 structures and as much higher for 1 (by at most 1.2 eV, or 11% of that one's binding against free atoms). It found 6 forms that the first hadn't, and missed 3. With a denser mesh (and a metal one layer thicker) or a wider sheet, the binding per atom of 12 clusters of four against free atoms moved by at most 0.09 eV (2%). Heaped less flat moved by at most 0.11 eV (10% of its mean size), but for one case whose new search missed the lowest heap, by 2.0 eV."], "members": [{"member": "Ag", "note": "Its heaped form reaches 1.2 Å deeper than the flat one, into the surface or a hollow of it, and so isn't a mound on top. In PBEsol and rev-vdW-DF2 its lone adatom is another, from a wider search. Its own record lists doubts.", "r²SCAN+rVV10": 0.58, "PBEsol": 0.58, "rev-vdW-DF2": 0.46}, {"member": "Al", "note": "Its own record lists doubts.", "r²SCAN+rVV10": 0.15, "PBEsol": 0.26, "rev-vdW-DF2": 0.18}, {"member": "Au", "note": "Its heaped form reaches 1.3 Å deeper than the flat one, into the surface or a hollow of it, and so isn't a mound on top. A reacted structure lies 0.3 eV lower in r²SCAN+rVV10. In PBEsol and rev-vdW-DF2 its lone adatom is another, from a wider search. Its own record lists doubts.", "r²SCAN+rVV10": 0.52, "PBEsol": 0.5}, {"member": "Co", "note": "In rev-vdW-DF2 its lone adatom is another, from a wider search. The surface reacts, and a lower structure may well have been missed.", "r²SCAN+rVV10": 0.68, "PBEsol": 0.13, "rev-vdW-DF2": 0.25}, {"member": "Cu", "note": "Its heaped form reaches 2.4 Å deeper than the flat one, into the surface or a hollow of it, and so isn't a mound on top. In rev-vdW-DF2 its lone adatom is another, from a wider search. Its own record lists doubts.", "r²SCAN+rVV10": 0.8, "PBEsol": 0.66, "rev-vdW-DF2": 0.6}, {"member": "Fe", "note": "The cluster that the energies use lies wholly beneath the slab's top layer, so they say nothing of how the metal binds to this surface or wets it. The surface reacts, and a lower structure may well have been missed.", "r²SCAN+rVV10": 0.81, "PBEsol": 0.51, "rev-vdW-DF2": 0.52}, {"member": "Ir", "note": "The cluster that the energies use lies wholly beneath the slab's top layer, so they say nothing of how the metal binds to this surface or wets it. In rev-vdW-DF2 a structure is from another search. The surface reacts, and a lower structure may well have been missed.", "r²SCAN+rVV10": 0.29, "PBEsol": 0.14, "rev-vdW-DF2": 0.15}, {"member": "Mg", "note": "Its flat form's atoms differ in height by 1.6 Å, so that form isn't a level layer. Its own record lists doubts.", "r²SCAN+rVV10": -0.2, "PBEsol": -0.14, "rev-vdW-DF2": -0.18}, {"member": "Nb", "note": "Its flat form's atoms differ in height by 1.8 Å, so that form isn't a level layer. Its own record lists doubts.", "r²SCAN+rVV10": 1.04, "PBEsol": 1.01, "rev-vdW-DF2": 0.95}, {"member": "Ni", "note": "The surface reacts, and a lower structure may well have been missed.", "r²SCAN+rVV10": 0.44, "PBEsol": 0.14, "rev-vdW-DF2": 0.22}, {"member": "Pd", "note": "The cluster that the energies use lies wholly beneath the slab's top layer, so they say nothing of how the metal binds to this surface or wets it. The surface reacts, and a lower structure may well have been missed.", "r²SCAN+rVV10": 0.04, "PBEsol": -0.21, "rev-vdW-DF2": -0.09}, {"member": "Pt", "note": "The surface reacts, and a lower structure may well have been missed.", "r²SCAN+rVV10": 0.11, "PBEsol": 0.05, "rev-vdW-DF2": 0.03}, {"member": "Re", "note": "The cluster that the energies use lies wholly beneath the slab's top layer, so they say nothing of how the metal binds to this surface or wets it. The surface reacts, and a lower structure may well have been missed.", "r²SCAN+rVV10": 1.29, "PBEsol": 1.17, "rev-vdW-DF2": 1.15}, {"member": "Rh", "note": "The cluster that the energies use lies wholly beneath the slab's top layer, so they say nothing of how the metal binds to this surface or wets it. The surface reacts, and a lower structure may well have been missed.", "r²SCAN+rVV10": 0.03, "PBEsol": -0.16, "rev-vdW-DF2": -0.25}, {"member": "Ru", "note": "The cluster that the energies use lies wholly beneath the slab's top layer, so they say nothing of how the metal binds to this surface or wets it. The surface reacts, and a lower structure may well have been missed.", "r²SCAN+rVV10": 0.49, "PBEsol": 0.22, "rev-vdW-DF2": 0.36}, {"member": "Ta", "note": "The cluster that the energies use lies wholly beneath the slab's top layer, so they say nothing of how the metal binds to this surface or wets it. The surface reacts, and a lower structure may well have been missed.", "r²SCAN+rVV10": 0.87, "PBEsol": 0.74, "rev-vdW-DF2": 0.81}, {"member": "Ti", "note": "The surface reacts, and a lower structure may well have been missed.", "r²SCAN+rVV10": -0.11, "PBEsol": -0.03, "rev-vdW-DF2": 0.0}, {"member": "W", "note": "The cluster that the energies use lies wholly beneath the slab's top layer, so they say nothing of how the metal binds to this surface or wets it. In PBEsol a structure is from another search. The surface reacts, and a lower structure may well have been missed.", "r²SCAN+rVV10": 1.62, "PBEsol": 1.46, "rev-vdW-DF2": 1.46}, {"member": "Zn", "note": "Its own record lists doubts.", "r²SCAN+rVV10": 0.21, "PBEsol": 0.25, "rev-vdW-DF2": 0.14}]}]}